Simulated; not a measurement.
{"formula": "NdErSe3", "space_group": "Cmcm", "property": "effective masses", "method": {"name": "r²SCAN+rVV10 without spin–orbit coupling or phonons, as the bare bands' conductivity masses, averaged over each edge's carriers at 300 K", "program": "Our DFT code and BoltzTraP2 26.3.1", "known_error": "We have no test with 4f electrons in the core, and in our tests against HSE06 with spin–orbit coupling, r²SCAN's mean masses were 8% off for the electrons of 12 semiconductors and 13% off for the holes of nine, which were mostly too light."}, "notes": ["A carrier's mass is the harmonic mean over directions.", "The distance to the next band is the least at one k-point, among the states within 0.1 eV of the edge.", "Real 4f levels, which are left out, can lie within the gap, and then take the place of a band edge.", "Coordinates of k are in the reciprocal axes of the conventional cell.", "The remaining notes are on the crystal's structure and ground state.", "Nd and Er are calculated as trivalent, with their 4f electrons held in the core, so those moments and levels are left out. Their PAW files are pslibrary's, regenerated with an added f projector that was set by agreement with VASP."], "caution": "The crystal's structure or ground state is in some doubt; see the notes after the results.", "values": {"electron_mass_mₑ": 0.55, "electron_masses_by_direction_mₑ": {"along a": 0.39, "along c": 0.63, "along b": 0.81}, "electron_density_of_states_mass_mₑ": 0.6, "effective_density_of_conduction_states_at_300_K_per_cm3": 1.2e+19, "conduction_bottom_at": "zone-boundary point k = (0, 1, 0)", "distance_to_the_next_conduction_band_eV": 0.71, "hole_mass_mₑ": 0.6, "hole_masses_by_direction_mₑ": {"along c": 0.31, "along b": 1.1, "along a": 1.2}, "hole_density_of_states_mass_mₑ": 0.7, "effective_density_of_valence_states_at_300_K_per_cm3": 1.5e+19, "valence_top_at": "Γ", "distance_to_the_next_valence_band_eV": 0.26}, "structure": {"cell": {"a": 4.015, "b": 13.085, "c": 9.951}, "sites": [["Nd", "4c", 0, 0.2517, 0.25], ["Er", "4a", 0, 0, 0], ["Se", "4c", 0, 0.9125, 0.25], ["Se", "8f", 0, 0.3562, 0.564]], "relaxed_in": "r²SCAN+rVV10", "starting_structure": "a guess, made by putting other elements into another crystal's structure, and relaxing or resizing it with learned potentials"}, "ground_state": {"method": "r²SCAN+rVV10", "program": "our DFT code", "energy_above_hull_meV_per_atom": 0, "magnetic_order_without_4f_moments": "none"}, "notes_on_the_results": {"notes": ["The remaining notes are on the crystal's structure and ground state.", "At its size, the gap in r²SCAN+rVV10 is typically 20 to 40% too narrow, by our tests, and can be under half the real one."]}, "run_times": {"this_property": ["Our DFT code, r²SCAN+rVV10 single point with band energies, 6 runs (10 atoms, 96 k-points): from 5 s (bands at 52 k-points) to 31 s (bands at 320 k-points) on 16 vCPUs, summing to 99 s.", "BoltzTraP2, band interpolation and Boltzmann transport (10 atoms, 5 bands, 415 irreducible k-points): 14 s on 4 vCPUs (AMD EPYC).", "Together these used 27 vCPU-minutes."]}}